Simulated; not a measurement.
{"series": "Local modes of C_i in 4H-SiC, by charge", "what_changes": "the charge", "about": "These values are gathered from the members' own records, and the series may have further members that aren't given here. A pair of members is compared in the methods that have both. The methods disagree on it if two put it in opposite orders, each by more than any stated margin, and it's otherwise too close to tell if one is within that margin. Signs are counted likewise. A percentage is null where the mean size is within the margin. Agreement between methods doesn't show that they're right.", "quantities": [{"quantity": "the harmonic wavenumber of the highest local vibrational mode of the defect's light atoms and their neighbours, in cm⁻¹", "methods_and_checks": ["Plane-wave PAW DFT in VASP, by finite displacements, in cells of 64 to 224 sites. Each method relaxes the defect itself, on one fixed lattice. A mode counts as local only outside the host's phonon bands, so a defect with none may still vibrate faster than one whose mode lies in a gap between them. Another method's value is for the mode that is highest in r²SCAN, though it may not be that method's own highest. It's r²SCAN's value times their ratio, which may be from a smaller cell or fewer k-points. A small v is a vacancy. For modes of heavier atoms, r²SCAN passed a check against 45 measured lines in semiconductors, with none in an oxide. It found no mode for one. Its harmonic values of the rest were 2.0% off on average and 9% at worst, and its changes between defects in one host were 8% off, with the right sign in 269 of the 270 that were over 3%. HSE06 was about 2% off, and PBEsol and RPBE 3 to 4% too low."], "members": [{"member": "-2", "note": "In r²SCAN it lies 41% above the host's phonon bands. The light atom with the largest share is C (65%), which is nearest to C at 1.47 Å and Si at 1.70 Å.", "r²SCAN": 1348.0, "HSE06": 1370.0, "PBEsol": 1328.0, "RPBE": 1326.0}, {"member": "-1", "note": "In r²SCAN it lies 37% above the host's phonon bands. The light atom with the largest share is C (43%), which is nearest to C at 1.43 Å and Si at 1.77 Å.", "r²SCAN": 1312.0, "HSE06": 1336.0, "RPBE": 1302.0}, {"member": "0", "note": "In r²SCAN it lies 54% above the host's phonon bands. The light atom with the largest share is C (48%), which is nearest to C at 1.36 Å and Si at 1.77 Å. Its spin is undecided.", "r²SCAN": 1471.0, "HSE06": 1494.0, "PBEsol": 1467.0, "RPBE": 1456.0}, {"member": "+2", "note": "In r²SCAN it lies 82% above the host's phonon bands. The light atom with the largest share is C (50%), which is nearest to C at 1.27 Å and Si at 1.87 Å.", "r²SCAN": 1744.0, "HSE06": 1795.0, "PBEsol": 1701.0, "RPBE": 1698.0}], "agreement": {"margin": 10.0, "all methods": {"on_each_member's_sign": {"agree": 4, "disagree": 0}, "on_each_pair's_order": {"agree": 6, "disagree": 0}}, "HSE06 against r²SCAN": {"on_each_member's_sign": {"agree": 4, "disagree": 0}, "on_each_pair's_order": {"agree": 6, "disagree": 0}, "mean_difference": 30.0, "mean_absolute_difference_as_percent_of_the_mean_size": 2.0, "mean_absolute_difference_in_changes_between_members_as_percent_of_their_mean_size": 6.2}, "RPBE against r²SCAN": {"on_each_member's_sign": {"agree": 4, "disagree": 0}, "on_each_pair's_order": {"agree": 6, "disagree": 0}, "mean_difference": -23.2, "mean_absolute_difference_as_percent_of_the_mean_size": 1.6, "mean_absolute_difference_in_changes_between_members_as_percent_of_their_mean_size": 8.1}, "PBEsol against r²SCAN": {"on_each_member's_sign": {"agree": 3, "disagree": 0}, "on_each_pair's_order": {"agree": 3, "disagree": 0}, "mean_difference": -22.3, "mean_absolute_difference_as_percent_of_the_mean_size": 1.5, "mean_absolute_difference_in_changes_between_members_as_percent_of_their_mean_size": 9.8}}}]}